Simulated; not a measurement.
{"material": "P-1 In₄Sn₃O₁₂(01-1) on P-3m1 SrMg₂N₂(0001)", "family": "junctions of semiconductors and insulators", "design": {"substrate": "SrMg2N2", "film": "In4Sn3O12", "fit": 1}, "method": "One abrupt interface between two stoichiometric slabs in vacuum, at 0 K, with the film strained to the substrate. Indices are on the axes of each space group's standard setting. Each crystal was relaxed beforehand in r²SCAN+rVV10 in VASP. The learned potential PET-MAD ranked its faces and endings, and with D3 chose the arrangement, and but for magnetic metals and some other magnets set the film's thinning and inner displacements and each slab's far face, which DFT holds as they are. r²SCAN+rVV10 in our DFT code (PAW, 480 eV, dipole correction) relaxed up to 6 Å on each side of the interface, and the same atoms of each slab alone, for up to three pairs of endings. The values are those of the pair with the highest work of separation less the cost of its two cuts, which is the potential's less what the bare slabs gain in DFT. Band edges are those of the unstrained bulk crystals in HSE06, plus any spin–orbit shift from r²SCAN in VASP, lined up by the atoms' potentials in each slab's middle, and followed to the interface along any field there.", "check_against_measurements": {"summary": "The valence offsets were compared with published measurements on 103 pairs, whatever face was measured, and the conduction offsets on 40, many of them derived from measured gaps. They were 0.91 and 0.93 eV off (root mean square). Half of the valence offsets were within 0.38 eV, but 19 missed by over 1 eV, and the worst by 3.9 eV. Sorted afterwards, those with a face that is said to be made neutral by a partly filled plane, or with a warning of a field, did no better than predicting no change, and those with a gap of over 6 eV were about 1.2 eV off. The work and the dipole are unchecked. About a fifth of the library was added after this comparison: most of its magnets, ordered alloys and semimetals, every crystal of over 24 atoms, and those with Pr, Nd or a noble gas.", "properties": {"valence offset": {"bar": "missed, with a mean error in a change of 0.92 eV, against a bar of 0.35 and 1.76 for predicting no change", "least_change_taken_as_resolved": "0.95 eV"}, "conduction offset": {"bar": "missed, with a mean error in a change of 0.70 eV, against a bar of 0.35 and 1.42 for predicting no change", "least_change_taken_as_resolved": "0.95 eV"}}}, "warnings": ["Only those faces of In₄Sn₃O₁₂ that have small cells were tried, so it may have one of lower energy.", "In₄Sn₃O₁₂ is an ordered cell, which stands for a crystal whose mixed atoms are usually disordered.", "Nothing tests how far the two crystals would react in time, or whether this interface could be grown. Other faces, endings or oxygen contents can give very different values."], "caution": "Some of these results are doubtful; see the notes after them.", "substrate": {"formula": "SrMg2N2", "space_group": "P-3m1", "lattice_lengths_A": [3.603, 3.603, 6.334], "face": "(0001)", "cells_in_the_ending": 1, "outer_planes_before_relaxing": "Mg, N at 0.6 Å, Sr at 2.3 Å", "on_the_relaxed_bare_face": "each element's outermost atom lies at a depth of 0.0 Å for Mg, 0.6 Å for N and 2.3 Å for Sr", "hse06_gap_eV": 2.95, "r2scan_rvv10_gap_without_spin_orbit_coupling_eV": 2.42, "spin_orbit_coupling_included": true, "bare_ionisation_energy_eV": 3.93, "bare_electron_affinity_eV": 0.99}, "film": {"formula": "In4Sn3O12", "space_group": "P-1", "lattice_lengths_A": [6.178, 6.266, 12.492], "face": "(01-1)", "cells_in_the_ending": 1, "outer_planes_before_relaxing": "O₂, O₃ at 0.4 Å, In₃O at 0.9 Å, InSn₃ at 1.2 Å", "on_the_relaxed_bare_face": "each element's outermost atom lies at a depth of 0.0 Å for O, 0.7 Å for In and 1.0 Å for Sn", "note": "The lattice lengths are the unstrained crystal's, and the bare levels the strained film's.", "hse06_gap_eV": 2.78, "r2scan_rvv10_gap_without_spin_orbit_coupling_eV": 1.78, "spin_orbit_coupling_included": true, "bare_ionisation_energy_eV": 8.07, "bare_electron_affinity_eV": 5.29}, "fit": "1 cell of In₄Sn₃O₁₂(01-1) on 7 of SrMg₂N₂(0001), with [100] along [1-100], in 78.7 Å² and 257 atoms; the film is strained by +1.0% and −0.3% in the plane and −0.3% along its normal", "values": {"valence_offset_eV": -2.29, "conduction_offset_eV": -2.46, "work_of_separation_J_per_m2": 2.17, "shortest_distance_across_A": 1.89, "interface_dipole_eV": 1.84, "alignment": "staggered (type II), with the lower conduction edge in In₄Sn₃O₁₂ and the higher valence edge in SrMg₂N₂"}, "standard_errors": {"work_of_separation_J_per_m2": 0.03, "valence_offset_eV": 0.2, "conduction_offset_eV": 0.2, "interface_dipole_eV": 0.21}, "definitions": {"valence_offset_eV": "The film's valence edge less the substrate's.", "conduction_offset_eV": "The film's conduction edge less the substrate's.", "work_of_separation_J_per_m2": "The energy to part the interface into two relaxed slabs, with the film still strained.", "shortest_distance_across_A": "The shortest distance between an atom of the substrate and one of the film.", "interface_dipole_eV": "How far joining raises the film's levels against the substrate's, from where a common vacuum level puts them.", "standard_errors": "Rough allowances for tied endings, a field in a slab, charge in r²SCAN's bands or a semimetal's gap on the k-mesh. They aren't statistical, and leave out the method's own error."}, "search": ["the learned potential PET-MAD, with D3's dispersion, relaxed 32 placings of 2 pairs of endings, and has a work of separation of 2.29 J/m² for this one", "SrMg₂N₂ ends, before relaxing and in one cell of its face, in Mg, N at 0.6 Å, Sr at 2.3 Å", "In₄Sn₃O₁₂ ends, before relaxing and in one cell of its face, in O₂, O₃ at 0.4 Å, In₃O at 0.9 Å, InSn₃ at 1.2 Å"], "other_endings": ["in the same DFT with In₄Sn₃O₁₂ ending in O₄, O₂ at 0.6 Å, InSn₃ at 0.9 Å, In₃O at 1.2 Å, which ranks 0.03 J/m² behind: valence offset −2.28 eV, conduction offset −2.44 eV, dipole +1.98 eV and work of separation 2.11 J/m², with a bare ionisation energy of 8.19 eV for In₄Sn₃O₁₂ and O–Mg nearest across (its joined cell's furthest atom, of O, moved 1.01 Å; less sure, for charge in r²SCAN's own bands)", "another pair of endings ties with the first, in this ranking or in the potential's alone, so its values could have come first"], "bonding": "shortest distance across 1.89 Å (O–Mg, the film's atom first); contacts within 1.17 times their covalent radii and 0.7 Å of both atoms' shortest: O–Mg 8.9 per nm² at 1.89–2.01 Å, Sn–N 1.3 per nm² at 2.13 Å, In–N 2.5 per nm² at 2.44–2.45 Å", "structure": {"cell_A": [[0.0, 6.24, 0.0], [-12.609, -3.12, 0.0], [0.0, 0.0, 56.0]], "symbols": "Mg N Sr N Mg Mg N Sr N Mg Mg N Sr N Mg Mg N Sr N Mg Mg N Sr N Mg Mg N Sr N Mg Mg N Sr N Mg Mg N Sr N Mg Mg N Sr N Mg Mg N Sr N Mg Mg N Sr N Mg Mg N Sr N Mg Mg N Sr N Mg Mg N Sr N Mg Mg N Sr N Mg Mg N Sr N Mg Mg N Sr N Mg Mg N Sr N Mg Mg N Sr N Mg Mg N Sr N Mg Mg N Sr N Mg O O O O O O In In In Sn Sn Sn In O O O O O O O O O O O O In Sn Sn Sn In In In O O O O O O O O O O O O In In In Sn Sn Sn In O O O O O O O O O O O O In Sn Sn Sn In In In O O O O O O O O O O O O In In In Sn Sn Sn In O O O O O O O O O O O O In Sn Sn Sn In In In O O O O O O O O O O O O In In In Sn Sn Sn In O O O O O O O O O O O O In Sn Sn Sn In In In O O O O O O", "substrate_atoms": 105, "positions_from_the_learned_potential_A": [[-9.01, 1.04, 7.21], [-10.81, 2.08, 7.79], [-10.8, 0.01, 9.56], [-9.0, 1.04, 11.35], [-10.81, 2.08, 11.9], [-9.01, 1.04, 13.56], [-10.81, 2.08, 14.12], [-10.81, -0.0, 15.9], [-9.01, 1.04, 17.67], [-10.81, 2.08, 18.24], [-9.0, 1.03, 19.91], [-10.8, 2.07, 20.41], [-10.81, 0.02, 22.29], [-8.98, 1.0, 24.08], [-10.77, 2.19, 24.61], [-5.4, 1.04, 7.21], [-7.21, 2.08, 7.79], [-7.2, 0.01, 9.56], [-5.4, 1.04, 11.35], [-7.21, 2.08, 11.9], [-5.4, 1.04, 13.56], [-7.21, 2.08, 14.12], [-7.21, -0.0, 15.9], [-5.4, 1.04, 17.67], [-7.21, 2.08, 18.24], [-5.42, 1.03, 19.91], [-7.2, 2.07, 20.44], [-7.26, -0.04, 22.34], [-5.39, 0.92, 24.96], [-7.27, 2.13, 24.77], [-7.21, 4.16, 7.21], [-9.01, -1.04, 7.79], [-9.0, 3.13, 9.56], [-7.2, 4.16, 11.35], [-9.01, -1.04, 11.9], [-7.21, 4.16, 13.56], [-9.01, -1.04, 14.12], [-9.01, 3.12, 15.9], [-7.21, 4.16, 17.67], [-9.01, -1.04, 18.24], [-7.21, 4.17, 19.91], [-8.99, -1.03, 20.44], [-8.99, 3.09, 22.24], [-7.19, 4.12, 23.86], [-9.06, -1.14, 24.62], [-1.8, 1.04, 7.21], [-3.6, 2.08, 7.79], [-3.59, 0.01, 9.56], [-1.8, 1.04, 11.35], [-3.6, 2.08, 11.9], [-1.8, 1.04, 13.56], [-3.6, 2.08, 14.12], [-3.6, -0.0, 15.9], [-1.8, 1.04, 17.67], [-3.6, 2.08, 18.24], [-1.8, 1.05, 19.91], [-3.62, 2.08, 20.42], [-3.57, -0.02, 22.23], [-1.83, 1.06, 23.72], [-3.47, 2.12, 24.73], [-3.6, 4.16, 7.21], [-5.4, -1.04, 7.79], [-5.39, 3.13, 9.56], [-3.6, 4.16, 11.35], [-5.4, -1.04, 11.9], [-3.6, 4.16, 13.56], [-5.4, -1.04, 14.12], [-5.4, 3.12, 15.9], [-3.6, 4.16, 17.67], [-5.4, -1.04, 18.24], [-3.6, 4.15, 19.9], [-5.41, -1.05, 20.45], [-5.39, 3.19, 22.21], [-3.61, 4.13, 23.8], [-5.36, -1.31, 24.8], [-10.81, -2.08, 7.21], [-0.0, 2.08, 7.79], [-12.6, -3.11, 9.56], [-10.81, -2.08, 11.35], [-0.0, 2.08, 11.9], [-10.81, -2.08, 13.56], [-0.0, 2.08, 14.12], [0.0, 0.0, 15.9], [-10.81, -2.08, 17.67], [-0.0, 2.08, 18.24], [-10.8, -2.07, 19.93], [-12.61, -1.03, 20.41], [-12.6, 3.11, 22.22], [-10.8, -2.08, 23.72], [-0.01, 2.02, 24.53], [-0.0, 4.16, 7.21], [-1.8, 5.2, 7.79], [-1.79, 3.13, 9.56], [-12.61, 1.04, 11.35], [-1.8, 5.2, 11.9], [-0.0, 4.16, 13.56], [-1.8, 5.2, 14.12], [-1.8, 3.12, 15.9], [-0.0, 4.16, 17.67], [-1.8, 5.2, 18.24], [-12.61, 1.04, 19.89], [-1.81, 5.2, 20.41], [-1.81, 3.13, 22.25], [-12.59, 1.07, 24.19], [-1.86, 5.28, 24.58], [-0.07, 2.17, 48.78], [-1.86, 5.41, 48.79], [-10.92, 2.27, 48.51], [-3.79, 1.95, 48.55], [-7.03, 2.04, 48.41], [-5.36, -0.72, 48.34], [-1.85, 3.15, 48.09], [-5.34, 3.31, 47.98], [-11.16, 0.2, 47.79], [-7.15, 0.13, 47.75], [-9.16, 2.91, 47.66], [-3.4, 0.05, 47.8], [-0.09, 0.18, 47.85], [-9.07, 0.79, 47.49], [-7.7, -1.85, 47.5], [-10.54, -1.72, 47.1], [-3.43, 4.21, 47.05], [-0.33, 4.14, 46.9], [-1.81, 1.18, 46.9], [-5.57, 3.16, 45.9], [-6.96, 0.26, 45.75], [-4.01, 0.14, 45.74], [-9.14, 2.93, 45.61], [-12.22, 3.12, 45.46], [-10.81, 0.32, 45.26], [-7.24, 4.17, 45.1], [-3.88, 4.36, 45.04], [-10.72, -1.8, 45.02], [-0.08, 4.3, 44.91], [-8.81, 1.01, 44.81], [-1.92, 0.97, 44.82], [-5.39, 1.31, 44.67], [-2.0, 5.04, 44.57], [-0.41, 2.36, 44.31], [-3.49, 2.51, 44.28], [-8.82, -1.07, 44.2], [-5.56, -1.3, 43.95], [-7.16, 2.3, 43.85], [-10.89, -2.12, 43.0], [-12.51, 1.5, 42.91], [-9.26, 1.26, 42.68], [-1.96, 0.84, 42.6], [-5.05, 1.02, 42.55], [-3.48, 4.57, 42.28], [-0.03, 2.03, 42.19], [-3.5, 2.39, 42.09], [-9.25, -0.83, 42.03], [-5.39, -0.9, 41.95], [-7.37, 2.02, 41.86], [-1.58, 5.23, 41.84], [-10.82, 2.26, 41.73], [-7.26, -0.08, 41.62], [-5.86, 3.39, 41.41], [-8.83, 3.49, 41.24], [-1.48, 3.21, 41.18], [-11.08, -0.14, 41.06], [-12.57, -2.97, 40.97], [-3.65, 2.16, 40.02], [-5.15, -0.67, 39.92], [-2.13, 5.34, 39.8], [-7.4, 1.94, 39.74], [-10.36, 2.04, 39.56], [-8.97, -0.73, 39.36], [-5.4, 3.17, 39.25], [-2.03, 3.32, 39.14], [-8.85, 3.41, 39.12], [-10.84, 0.09, 39.04], [-6.98, 0.02, 38.95], [-0.12, 6.16, 38.89], [-3.59, 0.28, 38.79], [-0.13, 3.98, 38.7], [-11.18, -1.83, 38.43], [-1.66, 1.47, 38.39], [-6.96, 4.17, 38.31], [-3.72, 3.93, 38.07], [-5.34, 1.31, 37.98], [-9.06, 3.1, 37.12], [-10.67, 0.48, 37.02], [-7.43, 0.24, 36.79], [-0.13, 6.06, 36.71], [-3.21, 0.0, 36.66], [-1.65, 3.55, 36.39], [-10.8, -2.11, 36.3], [-1.66, 1.37, 36.21], [-7.41, 4.39, 36.14], [-3.55, 4.32, 36.06], [-5.54, 1.0, 35.98], [-12.36, 1.09, 35.96], [-8.99, 1.24, 35.85], [-5.42, -1.1, 35.74], [-4.03, 2.37, 35.53], [-6.99, 2.47, 35.35], [-12.26, -0.93, 35.29], [-9.24, -1.16, 35.17], [-10.74, 2.25, 35.08], [-1.81, 1.14, 34.13], [-3.31, 4.55, 34.04], [-0.3, 4.32, 33.92], [-5.56, 0.92, 33.86], [-8.53, 1.02, 33.68], [-7.13, -1.75, 33.47], [-3.56, 2.15, 33.36], [-0.2, 2.3, 33.25], [-7.02, 2.39, 33.23], [-9.01, -0.93, 33.15], [-5.14, -1.0, 33.07], [-10.9, 2.02, 33.0], [-1.75, 5.5, 32.91], [-10.9, -0.16, 32.81], [-9.35, 3.39, 32.55], [-12.43, -2.67, 32.5], [-5.13, 3.15, 32.42], [-1.88, 2.91, 32.19], [-3.5, 0.29, 32.09], [-7.21, 2.08, 31.22], [-8.8, -0.55, 31.11], [-5.52, -0.72, 30.8], [-10.94, 1.89, 30.83], [-1.52, 5.19, 30.73], [-12.39, -0.65, 30.49], [-8.97, 3.1, 30.45], [-12.44, -2.83, 30.35], [-5.62, 3.34, 30.31], [-1.69, 3.2, 30.19], [-3.58, -0.18, 30.13], [-10.5, 0.06, 30.06], [-7.14, 0.29, 29.87], [-3.62, 3.95, 29.73], [-2.23, 1.28, 29.66], [-5.57, 1.72, 28.99], [-10.36, -1.99, 29.39], [-7.39, 4.12, 29.29], [-8.93, 1.27, 29.18], [-12.59, 3.12, 28.3], [-1.43, 3.38, 28.21], [-11.0, 0.12, 28.01], [-3.96, -0.16, 28.11], [-7.02, -0.02, 27.59], [-5.38, 4.09, 26.61], [-1.74, 1.08, 27.53], [-11.03, -1.97, 27.44], [-5.3, 1.13, 27.05], [-7.26, 4.24, 27.3], [-3.37, 4.14, 27.45], [-9.1, 0.97, 27.08], [-12.6, 1.18, 26.91], [-9.16, -1.3, 26.64], [-7.57, 2.39, 26.7], [-10.69, 2.42, 26.57], [-3.4, 2.14, 26.72], [-0.01, 1.89, 26.43], [-1.87, 5.4, 26.5]], "relaxed_positions_A": [[-9.01, 1.04, 7.21], [-10.81, 2.08, 7.79], [-10.8, 0.01, 9.56], [-9.0, 1.04, 11.35], [-10.81, 2.08, 11.9], [-9.01, 1.04, 13.56], [-10.81, 2.08, 14.12], [-10.81, 0.0, 15.9], [-9.01, 1.04, 17.67], [-10.81, 2.08, 18.24], [-9.0, 1.03, 19.91], [-10.8, 2.07, 20.44], [-10.82, 0.0, 22.29], [-8.99, 0.97, 24.41], [-10.79, 2.23, 24.64], [-5.4, 1.04, 7.21], [-7.21, 2.08, 7.79], [-7.2, 0.01, 9.56], [-5.4, 1.04, 11.35], [-7.21, 2.08, 11.9], [-5.4, 1.04, 13.56], [-7.21, 2.08, 14.12], [-7.21, 0.0, 15.9], [-5.4, 1.04, 17.67], [-7.21, 2.08, 18.24], [-5.42, 1.04, 19.91], [-7.2, 2.07, 20.48], [-7.24, -0.05, 22.35], [-5.37, 0.93, 24.89], [-7.21, 2.15, 24.8], [-7.21, 4.16, 7.21], [-9.01, -1.04, 7.79], [-9.0, 3.13, 9.56], [-7.2, 4.16, 11.35], [-9.01, -1.04, 11.9], [-7.21, 4.16, 13.56], [-9.01, -1.04, 14.12], [-9.01, 3.12, 15.9], [-7.21, 4.16, 17.67], [-9.01, -1.04, 18.24], [-7.21, 4.17, 19.91], [-8.98, -1.03, 20.51], [-8.99, 3.12, 22.22], [-7.2, 4.11, 23.91], [-9.07, -1.2, 24.65], [-1.8, 1.04, 7.21], [-3.6, 2.08, 7.79], [-3.59, 0.01, 9.56], [-1.8, 1.04, 11.35], [-3.6, 2.08, 11.9], [-1.8, 1.04, 13.56], [-3.6, 2.08, 14.12], [-3.6, 0.0, 15.9], [-1.8, 1.04, 17.67], [-3.6, 2.08, 18.24], [-1.8, 1.05, 19.9], [-3.62, 2.08, 20.44], [-3.57, -0.02, 22.21], [-1.83, 1.06, 23.7], [-3.45, 2.12, 24.71], [-3.6, 4.16, 7.21], [-5.4, -1.04, 7.79], [-5.39, 3.13, 9.56], [-3.6, 4.16, 11.35], [-5.4, -1.04, 11.9], [-3.6, 4.16, 13.56], [-5.4, -1.04, 14.12], [-5.4, 3.12, 15.9], [-3.6, 4.16, 17.67], [-5.4, -1.04, 18.24], [-3.6, 4.16, 19.89], [-5.42, -1.04, 20.49], [-5.39, 3.18, 22.21], [-3.6, 4.14, 23.8], [-5.32, -1.3, 24.8], [-10.81, -2.08, 7.21], [-0.0, 2.08, 7.79], [-12.6, -3.11, 9.56], [-10.81, -2.08, 11.35], [0.0, 2.08, 11.9], [-10.81, -2.08, 13.56], [0.0, 2.08, 14.12], [0.0, 0.0, 15.9], [-10.81, -2.08, 17.67], [0.0, 2.08, 18.24], [-10.8, -2.07, 19.92], [-12.6, -1.03, 20.45], [-12.61, 3.11, 22.19], [-10.8, -2.08, 23.71], [-0.03, 1.98, 24.51], [-0.0, 4.16, 7.21], [-1.8, 5.2, 7.79], [-1.79, 3.13, 9.56], [-12.61, 1.04, 11.35], [-1.8, 5.2, 11.9], [0.0, 4.16, 13.56], [-1.8, 5.2, 14.12], [-1.8, 3.12, 15.9], [0.0, 4.16, 17.67], [-1.8, 5.2, 18.24], [-12.6, 1.03, 19.88], [-1.81, 5.21, 20.43], [-1.83, 3.12, 22.23], [-12.58, 1.07, 24.3], [-1.88, 5.3, 24.56], [-0.1, 2.18, 48.72], [-1.89, 5.41, 48.73], [-10.96, 2.28, 48.45], [-3.82, 1.96, 48.48], [-7.06, 2.05, 48.35], [-5.39, -0.71, 48.28], [-1.88, 3.16, 48.02], [-5.38, 3.32, 47.92], [-11.2, 0.21, 47.73], [-7.18, 0.13, 47.68], [-9.2, 2.92, 47.6], [-3.43, 0.06, 47.73], [-0.13, 0.19, 47.78], [-9.11, 0.8, 47.43], [-7.74, -1.84, 47.44], [-10.57, -1.72, 47.03], [-3.46, 4.21, 46.98], [-0.37, 4.14, 46.83], [-1.84, 1.18, 46.83], [-5.6, 3.17, 45.83], [-7.0, 0.26, 45.69], [-4.04, 0.14, 45.68], [-9.17, 2.93, 45.54], [-12.25, 3.13, 45.4], [-10.84, 0.32, 45.2], [-7.28, 4.18, 45.04], [-3.92, 4.37, 44.98], [-10.75, -1.79, 44.95], [-0.11, 4.3, 44.84], [-8.84, 1.02, 44.74], [-1.95, 0.97, 44.76], [-5.43, 1.32, 44.6], [-2.03, 5.04, 44.51], [-0.44, 2.37, 44.24], [-3.53, 2.51, 44.22], [-8.85, -1.06, 44.13], [-5.59, -1.3, 43.89], [-7.19, 2.3, 43.79], [-10.93, -2.11, 42.94], [-12.54, 1.51, 42.84], [-9.3, 1.26, 42.61], [-2.0, 0.85, 42.53], [-5.08, 1.03, 42.49], [-3.52, 4.58, 42.22], [-0.06, 2.04, 42.12], [-3.53, 2.4, 42.03], [-9.28, -0.83, 41.96], [-5.42, -0.9, 41.88], [-7.41, 2.03, 41.8], [-1.62, 5.24, 41.78], [-10.86, 2.27, 41.67], [-7.29, -0.08, 41.56], [-5.9, 3.4, 41.35], [-8.86, 3.5, 41.17], [-1.52, 3.21, 41.12], [-11.11, -0.13, 41.0], [-12.61, -2.96, 40.91], [-3.68, 2.17, 39.95], [-5.18, -0.67, 39.86], [-2.17, 5.35, 39.74], [-7.43, 1.95, 39.68], [-10.4, 2.05, 39.5], [-9.0, -0.72, 39.29], [-5.43, 3.18, 39.19], [-2.07, 3.33, 39.08], [-8.89, 3.41, 39.05], [-10.88, 0.1, 38.97], [-7.01, 0.03, 38.89], [-0.16, 6.17, 38.83], [-3.62, 0.29, 38.73], [-0.17, 3.98, 38.63], [-11.22, -1.82, 38.37], [-1.69, 1.48, 38.32], [-7.0, 4.18, 38.24], [-3.75, 3.94, 38.01], [-5.37, 1.31, 37.91], [-9.09, 3.11, 37.05], [-10.7, 0.49, 36.96], [-7.46, 0.24, 36.73], [-0.16, 6.07, 36.65], [-3.25, 0.01, 36.6], [-1.68, 3.56, 36.33], [-10.84, -2.1, 36.24], [-1.7, 1.37, 36.15], [-7.45, 4.39, 36.08], [-3.58, 4.32, 36.0], [-5.57, 1.01, 35.91], [-12.39, 1.1, 35.89], [-9.02, 1.25, 35.78], [-5.46, -1.1, 35.67], [-4.06, 2.38, 35.47], [-7.02, 2.48, 35.29], [-12.29, -0.93, 35.23], [-9.28, -1.15, 35.11], [-10.77, 2.26, 35.02], [-1.85, 1.14, 34.07], [-3.35, 4.55, 33.97], [-0.33, 4.33, 33.85], [-5.6, 0.93, 33.79], [-8.56, 1.03, 33.61], [-7.17, -1.74, 33.41], [-3.6, 2.16, 33.3], [-0.23, 2.31, 33.19], [-7.05, 2.39, 33.17], [-9.04, -0.92, 33.09], [-5.18, -0.99, 33.0], [-10.93, 2.03, 32.94], [-1.79, 5.51, 32.84], [-10.94, -0.16, 32.75], [-9.38, 3.4, 32.48], [-12.46, -2.67, 32.44], [-5.16, 3.16, 32.36], [-1.91, 2.92, 32.13], [-3.53, 0.29, 32.03], [-7.24, 2.08, 31.18], [-8.84, -0.5, 31.06], [-5.62, -0.72, 30.8], [-10.93, 1.89, 30.77], [-1.45, 5.19, 30.74], [-12.41, -0.62, 30.45], [-8.99, 3.06, 30.36], [-12.46, -2.82, 30.3], [-5.62, 3.35, 30.25], [-1.7, 3.26, 30.13], [-3.79, 0.0, 30.02], [-10.52, 0.08, 29.94], [-7.2, 0.27, 29.81], [-3.64, 4.07, 29.71], [-2.29, 1.32, 29.63], [-5.39, 1.58, 29.14], [-10.37, -1.97, 29.36], [-7.38, 4.07, 29.24], [-8.95, 1.26, 29.05], [-12.61, 3.15, 28.28], [-1.42, 3.39, 28.15], [-11.02, 0.1, 27.91], [-3.95, -0.15, 28.0], [-6.96, -0.03, 27.6], [-5.34, 4.08, 26.61], [-1.75, 1.07, 27.5], [-11.06, -1.98, 27.41], [-5.31, 1.16, 27.01], [-7.24, 4.25, 27.24], [-3.34, 4.16, 27.4], [-9.09, 0.96, 26.86], [-12.61, 1.12, 26.74], [-9.14, -1.38, 26.66], [-7.37, 2.32, 26.76], [-10.69, 2.45, 26.57], [-3.42, 2.15, 26.7], [-0.04, 1.85, 26.39], [-1.87, 5.41, 26.47]], "largest_force_eV_per_A": 0.077}, "notes_on_the_results": {"warnings": ["The slab of In₄Sn₃O₁₂ carries a field, by which its levels are put 0.17 eV lower at the interface than in its middle. The values are less sure for that.", "In r²SCAN's narrower gaps the two crystals' bands overlap, so charge that passes between them may make the offsets too small."]}, "run_times": ["structure search with the learned potential PET-MAD and D3 (257 atoms): 1,033 s on 16 vCPUs (AMD EPYC).", "r²SCAN+rVV10 potentials and edges of a bulk crystal in our DFT code, 2 runs (5 to 38 atoms): 6 to 14 s each on 16 vCPUs (AMD EPYC).", "HSE06 band edges of a bulk crystal in our DFT code (5 atoms): 9 s on 16 vCPUs (Intel Xeon).", "HSE06 band edges of a bulk crystal in our DFT code (38 atoms): 17 s on 60 vCPUs (AMD EPYC).", "r²SCAN+rVV10 relaxation of a slab in our DFT code, 5 runs (105 to 257 atoms): 90 to 1,934 s each on 16 vCPUs (Intel Xeon).", "r²SCAN+rVV10 single point of a slab in our DFT code, 5 runs (105 to 257 atoms): 77 to 571 s each on 16 vCPUs (Intel Xeon)."]}